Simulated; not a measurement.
{"material": "amorphous Ge₃₅S₆₅", "family": "chalcogenide glasses", "design": {"Ge": 35, "As": 0, "Sb": 0, "Si": 0, "Ga": 0, "chalcogens": {"S": 100}}, "nominal_atomic_percent": {"Ge": 35, "S": 65.0}, "method": "One small cell of this glass, which a learned potential quenched from the melt. r²SCAN-D3 in the DFT code relaxed the atoms without spin, in a cell whose volume the potential had set, and HSE06 was run on the result. A gap lies between a cell's highest filled and lowest empty levels at Γ. The gap without tail states leaves about four orbitals per hundred atoms out of each band. The formation energy is from the elements' crystals, with no correction. The quench is many orders of magnitude faster than any real melt's, and the glass has no hydrogen or pores, so a deposited film may be denser or lighter. This composition may crystallise or unmix when it is really melted. In tests r²SCAN-D3 lowered the potential's resting cells by 20 to 75 meV/atom, so the potential's structures are approximate.", "check_against_measurements": "None of these values has been checked against measurements.", "atoms_in_the_cell": {"Ge": 28, "S": 52}, "shows_crystalline_order": false, "formation_energy_ev_per_atom": -0.265, "r2scan_gap_ev": 1.022, "r2scan_gap_without_tail_states_ev": 2.048, "hse06_gap_ev": 1.549, "hse06_gap_without_tail_states_ev": 2.694, "relaxation": {"converged": true, "steps": 12, "energy_change_ev": -1.965, "largest_force_left_ev_per_angstrom": 0.05}, "structure_from_the_learned_potential": {"cubic_cell_side_angstrom": 13.215, "positions_angstrom": {"Ge": [[0.483, 12.29, 9.961], [4.261, 2.97, 5.519], [9.93, 13.073, 2.448], [0.185, 8.993, 9.314], [9.116, 0.9, 6.711], [0.408, 12.626, 3.047], [12.779, 10.659, 6.719], [7.258, 11.09, 7.607], [8.437, 10.777, 4.744], [13.038, 7.444, 1.818], [4.402, 3.386, 2.033], [8.222, 2.902, 4.112], [7.24, 6.377, 0.669], [1.939, 9.418, 3.485], [7.987, 0.222, 9.856], [9.196, 7.333, 3.364], [5.62, 1.642, 12.291], [6.542, 4.964, 4.112], [2.268, 7.94, 6.646], [9.898, 7.932, 13.188], [2.792, 8.974, 1.1], [1.488, 5.885, 8.488], [1.522, 2.54, 6.946], [2.8, 1.008, 11.37], [12.424, 0.288, 0.044], [0.78, 2.852, 2.167], [8.217, 10.134, 10.763], [5.428, 9.04, 12.721]], "S": [[0.572, 6.988, 10.221], [11.959, 5.495, 2.069], [7.718, 1.017, 11.925], [9.285, 1.997, 2.307], [7.198, 9.315, 8.944], [9.438, 5.79, 13.187], [1.824, 6.916, 0.978], [12.65, 0.727, 11.07], [12.257, 2.349, 0.883], [4.984, 8.679, 1.671], [6.212, 12.761, 8.665], [2.68, 12.546, 9.787], [0.074, 4.636, 3.371], [13.158, 8.444, 3.806], [8.069, 11.897, 2.872], [0.47, 6.619, 6.625], [10.925, 1.876, 5.797], [6.438, 10.392, 5.66], [9.93, 9.192, 4.614], [8.299, 8.593, 1.406], [1.476, 3.763, 8.998], [3.5, 6.742, 8.065], [10.032, 3.658, 5.325], [0.111, 10.374, 11.058], [6.366, 7.233, 11.847], [4.526, 2.354, 10.519], [4.602, 5.379, 2.944], [1.777, 9.849, 7.826], [11.85, 8.838, 0.567], [3.676, 1.537, 7.084], [10.498, 12.423, 0.376], [6.789, 10.805, 12.349], [8.98, 1.866, 8.714], [4.73, 1.837, 3.606], [1.886, 11.499, 4.306], [3.42, 8.296, 4.801], [9.797, 8.606, 11.083], [7.365, 1.211, 5.408], [2.372, 4.105, 5.391], [3.335, 9.495, 12.112], [7.179, 7.086, 4.463], [9.514, 11.854, 10.185], [6.107, 3.237, 0.585], [1.146, 1.38, 3.756], [12.701, 12.621, 8.008], [5.831, 4.388, 6.193], [11.541, 12.273, 3.807], [2.503, 3.333, 0.828], [0.881, 12.282, 0.89], [11.553, 9.239, 8.15], [9.369, 11.802, 6.725], [4.223, 0.086, 12.993]]}}, "structure_relaxed_by_dft": {"cubic_cell_side_angstrom": 13.215, "positions_angstrom": {"Ge": [[0.566, 12.173, 9.797], [4.188, 2.909, 5.598], [10.082, 0.089, 2.327], [13.11, 8.92, 9.289], [9.221, 1.052, 6.695], [0.482, 12.683, 3.199], [12.502, 10.621, 6.704], [7.271, 11.207, 7.51], [8.494, 10.981, 4.651], [13.073, 7.285, 1.664], [4.465, 3.315, 2.154], [8.309, 3.003, 4.11], [7.226, 6.377, 0.755], [1.843, 9.404, 3.442], [7.953, 0.271, 9.828], [9.341, 7.354, 3.443], [5.42, 1.699, 12.282], [6.594, 4.922, 4.329], [2.058, 7.808, 6.607], [9.867, 7.706, 13.098], [2.975, 8.787, 1.304], [1.254, 5.824, 8.507], [1.399, 2.458, 6.883], [2.956, 0.555, 11.186], [12.757, 0.413, 0.185], [0.924, 2.919, 2.385], [8.14, 10.061, 10.685], [5.417, 9.035, 12.813]], "S": [[0.34, 6.983, 10.227], [11.989, 5.39, 2.117], [7.536, 1.205, 11.799], [9.365, 2.22, 2.253], [7.301, 9.359, 8.692], [9.347, 5.601, 13.086], [1.947, 6.795, 1.075], [0.535, 0.803, 11.294], [12.491, 2.456, 0.929], [5.149, 8.785, 1.837], [6.246, 12.904, 8.514], [2.796, 12.305, 9.557], [0.117, 4.669, 3.515], [13.008, 8.59, 3.504], [8.221, 12.107, 2.753], [0.26, 6.531, 6.585], [10.981, 2.06, 5.735], [6.418, 10.788, 5.505], [9.817, 9.278, 4.747], [8.454, 8.541, 1.413], [1.18, 3.753, 9.006], [3.284, 6.746, 8.08], [9.943, 3.821, 5.468], [13.193, 10.423, 10.983], [6.201, 7.208, 11.94], [4.069, 2.393, 10.641], [4.804, 5.304, 3.01], [1.434, 9.745, 7.734], [12.003, 8.375, 0.049], [3.595, 1.436, 7.072], [10.682, 12.82, 0.167], [6.712, 10.788, 12.219], [9.168, 1.816, 8.777], [4.816, 1.78, 3.68], [1.841, 11.416, 4.406], [3.255, 8.316, 4.832], [9.633, 8.473, 10.998], [7.488, 1.311, 5.368], [2.356, 4.095, 5.378], [3.258, 9.617, 12.458], [7.382, 6.947, 4.659], [9.407, 11.848, 10.183], [6.034, 3.217, 0.552], [1.246, 1.39, 3.945], [12.69, 12.676, 8.012], [5.82, 4.287, 6.307], [11.547, 12.343, 3.744], [2.589, 3.249, 0.963], [0.985, 12.228, 1.081], [11.307, 9.185, 8.112], [9.39, 11.927, 6.692], [4.13, 13.205, 12.979]]}}, "run_times": ["a learned potential's quench at 0.5 K/ps in LAMMPS, 4 melts to a run, 4 runs (400 atoms): 4,662 to 6,263 s each on 4 vCPUs (AMD EPYC, Intel Xeon).", "a learned potential's quench of 6 small cells in LAMMPS (80 atoms): 320 s on 4 vCPUs (AMD EPYC).", "r²SCAN-D3 relaxation, 6 runs (80 atoms): 56 to 293 s each on 16 vCPUs (AMD EPYC, Intel Xeon).", "r²SCAN-D3 single point, 6 runs (80 atoms): 6 to 23 s each on 16 vCPUs (AMD EPYC, Intel Xeon).", "HSE06 single point, 6 runs (80 atoms): 16 to 24 s each on 16 vCPUs (AMD EPYC, Intel Xeon)."]}